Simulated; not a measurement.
{"formula": "RaFeIO6", "space_group": "P312", "property": "Bader charges", "method": {"name": "r²SCAN, with Bader's analysis of the density", "program": "our DFT code", "known_error": "In our tests on over 100 crystals, our DFT code's and VASP's mean charges of an element differed by 0.01 e in the median, and by about 0.3 e at most, in perchlorates, where our DFT code's match a calculation with all the electrons."}, "notes": ["A Bader charge is not an oxidation state: in a salt it's usually smaller, and in an alloy it also counts how the atoms share the space.", "Our own script averages the atoms' charges, and gives any maximum of the density on a bond between two like atoms of a non-metal or metalloid to those atoms.", "The values leave out spin–orbit coupling.", "The remaining notes are on the crystal's structure and ground state.", "Nearly all the compounds of Ra from which the hull is built are copies of like elements' compounds, so a missing competing phase is likelier than usual.", "r²SCAN can choose the wrong magnetic order, or give one to a crystal that really has none."], "caution": "The crystal's structure or ground state is in some doubt; see the notes after the results.", "structure": {"cell": {"a": 5.255, "c": 5.933}, "sites": [["Ra", "1a", 0, 0, 0], ["Fe", "1d", "1/3", "2/3", 0.5], ["I", "1f", "2/3", "1/3", 0.5], ["O", "6l", 0.3973, 0.0198, 0.6834]], "relaxed_in": "r²SCAN", "starting_structure": "a guess, made by putting other elements into another crystal's structure, with its cell estimated from like compounds, by learned potentials and a fit to DFT's volumes"}, "values": {"mean_charges_e": {"Ra": 1.75, "Fe": 1.88, "I": 3.61, "O": -1.21}, "mean_basin_volumes_Å3": {"Ra": 30.1, "Fe": 7.9, "I": 8.6, "O": 15.7}}, "ground_state": {"method": "r²SCAN", "program": "our DFT code", "energy_above_hull_meV_per_atom": 0, "magnetic_order": "antiferromagnetic"}, "notes_on_the_results": {"notes": ["The remaining notes are on the crystal's structure and ground state.", "A non-collinear magnetic order, of which none was calculated, is likely to be lower.", "Without a U, the gap in r²SCAN of a compound with moments on an open d shell can be several times too narrow."]}, "run_times": {"this_property": ["Our DFT code, r²SCAN single point with Bader charges (18 atoms, 192 k-points, spin-polarised): 89 s on 16 vCPUs (Intel Xeon)."]}}